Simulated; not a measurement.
{"series": "Selective deposition: Ru(EtCp)₂ [bis(ethylcyclopentadienyl)ruthenium] on a layer of phenol on each surface", "what_changes": "the surface", "about": "These values are gathered from the members' own records, and the series may have further members that aren't given here. A pair of members is compared in the methods that have both. The methods disagree on it if two put it in opposite orders, each by more than any stated margin, and it's otherwise too close to tell if one is within that margin. Signs are counted likewise. A percentage is null where the mean size is within the margin. Agreement between methods doesn't show that they're right.", "quantities": [{"quantity": "the whole precursor's adsorption energy on the full layer, in eV", "methods_and_checks": ["Plane-wave PAW DFT on slabs in the DFT code. Learned potentials proposed the structures, r²SCAN+rVV10 converged them, and any other method is a single point on those. Energies have no zero-point terms. Each member has the fastest of its searched reactions, by transition-state theory at 250 °C and 10 Pa, so the sort can change along the series. A product can fall back until its by-product leaves, or until a further step uses it up, which is assumed to take a second. An H atom that splits off an arriving molecule on a metal is assumed not to return. The layer is one packing in a small periodic cell, on an ideal slab, and a missing molecule repeats in every cell. A real layer has a range of gaps, and boundaries and dirt, and can spread aside to make room. A co-reactant can also change it, as by hydrolysing a silane's remaining ligands. So these numbers don't say whether a real film grows. No barrier in a layer has been checked against a measurement. Forty cases on layers were searched again, from another seed and with twice the effort. In r²SCAN+rVV10, 76 bound states moved by 0.06 eV on average (5% of the binding), and three were lower by 0.2 to 0.9 eV. 126 reactions' tops moved by 0.15 eV (13% of their mean distance from the gas's level): 12 were lower by 0.2 to 1.3 eV, and 14 higher by 0.2 to 1.0. So the fastest rate at 250 °C moved over a hundredfold on 17 of 75 faces. Both searches share their potentials and their rules for sites, and can miss the same path. These are calculated steps on ideal slabs, and no forecast of whether or where a film grows, even where the methods agree. A rule that we built on such steps called 22 of 50 published cases of selective deposition rightly (44%), where always saying “no selectivity” gets 25."], "members": [{"member": "amorphous SiO₂ with 4.1 OH per nm²", "r²SCAN+rVV10": -0.91, "rev-vdW-DF2": -0.8, "optB88-vdW": -1.16, "HSE06-D3(BJ)": -0.94, "ωB97M-V": -1.08}, {"member": "amorphous Si₃N₄ with 4.3 NH₂ and 4.3 NH per nm²", "r²SCAN+rVV10": -1.07, "rev-vdW-DF2": -0.95, "optB88-vdW": -1.32, "HSE06-D3(BJ)": -1.2, "ωB97M-V": -1.21}]}, {"quantity": "the energy of the fastest reaction's top on the full layer, from the reactants, in eV"}, {"quantity": "the whole precursor's adsorption energy on the layer with one molecule missing, in eV", "methods_and_checks": ["Plane-wave PAW DFT on slabs in the DFT code. Learned potentials proposed the structures, r²SCAN+rVV10 converged them, and any other method is a single point on those. Energies have no zero-point terms. Each member has the fastest of its searched reactions, by transition-state theory at 250 °C and 10 Pa, so the sort can change along the series. A product can fall back until its by-product leaves, or until a further step uses it up, which is assumed to take a second. An H atom that splits off an arriving molecule on a metal is assumed not to return. The layer is one packing in a small periodic cell, on an ideal slab, and a missing molecule repeats in every cell. A real layer has a range of gaps, and boundaries and dirt, and can spread aside to make room. A co-reactant can also change it, as by hydrolysing a silane's remaining ligands. So these numbers don't say whether a real film grows. No barrier in a layer has been checked against a measurement. Forty cases on layers were searched again, from another seed and with twice the effort. In r²SCAN+rVV10, 76 bound states moved by 0.06 eV on average (5% of the binding), and three were lower by 0.2 to 0.9 eV. 126 reactions' tops moved by 0.15 eV (13% of their mean distance from the gas's level): 12 were lower by 0.2 to 1.3 eV, and 14 higher by 0.2 to 1.0. So the fastest rate at 250 °C moved over a hundredfold on 17 of 75 faces. Both searches share their potentials and their rules for sites, and can miss the same path. These are calculated steps on ideal slabs, and no forecast of whether or where a film grows, even where the methods agree. A rule that we built on such steps called 22 of 50 published cases of selective deposition rightly (44%), where always saying “no selectivity” gets 25."], "members": [{"member": "amorphous SiO₂ with 4.1 OH per nm²", "r²SCAN+rVV10": -0.91, "rev-vdW-DF2": -0.77, "optB88-vdW": -1.13, "HSE06-D3(BJ)": -0.94, "ωB97M-V": -1.08}, {"member": "amorphous Si₃N₄ with 4.3 NH₂ and 4.3 NH per nm²", "r²SCAN+rVV10": -1.2, "rev-vdW-DF2": -1.11, "optB88-vdW": -1.5, "HSE06-D3(BJ)": -1.36, "ωB97M-V": -1.36}]}, {"quantity": "the energy of the fastest reaction's top on the layer with one molecule missing, from the reactants, in eV"}]}